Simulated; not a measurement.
{"formula": "Gd4OsCl4", "space_group": "C2/c", "property": "orbital make-up of the electronic states", "method": {"name": "r²SCAN+rVV10, with Löwdin's projections of the states", "program": "our DFT code", "known_error": "In our tests on 61 crystals, our DFT code and VASP agreed within 0.05 eV on a centre and 1 point on a share nine times in ten, but another choice of orbitals often changes a share by 10 to 60% of itself, and typically moves a centre by 0.1 eV, or by 0.3 for an early metal's d and 0.7 for a metal's p."}, "notes": ["Our DFT code projects the states on free atoms' orbitals, made orthogonal by Löwdin's method, and our own script averages over energy, so counts and shares are approximate.", "A shell's centre is the mean energy of the middle 80% of its filled states, over all its element's atoms, and its marks are the means around their 10% and 90% points. Its count includes its share of the bonds, so a formally empty shell has one too.", "r²SCAN puts Gd's filled 4f states about 3 eV too high, and its empty ones too low.", "Energies are from the valence-band top, and states are counted down to −12 eV, or −17 for Gd 5d and Cl 3p. A shell may have gaps between its marks, so its centre is a mean and needn't be a level. Weight in a distant band can pull a mark far out, and the centre too.", "The shares of the highest filled and the lowest empty state are means over any states that are degenerate with them. Those within 0.3 eV can differ, since a flatter band nearby can outweigh that state.", "The rest of the states lies in shells that aren't named, such as most elements' outer s, or in no orbital, as between the atoms. Most metals' empty p shells aren't projected on, so their neighbours' counts and shares take in part of that weight.", "The d shell of Gd is wide enough to take in part of the neighbours' states, so its weight in the filled states can be too high.", "These states are calculated without spin–orbit coupling, which would split Gd 4f and Os 5d.", "The remaining notes are on the crystal's structure and ground state.", "A non-collinear magnetic order, of which none was calculated, may be lower.", "r²SCAN+rVV10 can choose the wrong magnetic order, or give one to a crystal that really has none."], "caution": "The crystal's structure or ground state is in some doubt; see the notes after the results.", "structure": {"cell": {"a": 12.259, "b": 12.07, "c": 6.515, "beta": 90.3}, "sites": [["Gd", "8f", 0.0771, 0.1838, 0.4879], ["Gd", "8f", 0.1813, 0.0776, 0.007], ["Os", "4e", 0, 0.9942, 0.25], ["Cl", "8f", 0.1189, 0.3018, 0.0919], ["Cl", "8f", 0.1992, 0.3846, 0.593]], "relaxed_in": "r²SCAN+rVV10", "starting_structure": "a guess, made by putting other elements into another crystal's structure, and relaxing or resizing it with learned potentials"}, "values": {"filled_shells": {"Gd 5d": {"electrons_per_atom": 1.9, "centre_eV": -2.62, "lower_mark_eV": -6.7, "upper_mark_eV": -0.3}, "Gd 4f": {"electrons_per_atom": 7.1, "centre_eV": -5.72, "lower_mark_eV": -5.9, "upper_mark_eV": -5.5}, "Os 5d": {"electrons_per_atom": 6.9, "centre_eV": -2.34, "lower_mark_eV": -2.9, "upper_mark_eV": -1.6}, "Cl 3p": {"electrons_per_atom": 5.4, "centre_eV": -6.24, "lower_mark_eV": -7.1, "upper_mark_eV": -5.3}}, "shares_within_0.3_eV_of_the_valence_band_top_percent": {"Gd 5d": 81, "Gd 4f": 3, "Cl 3p": 2, "the rest": 13}, "shares_within_0.3_eV_of_the_conduction_band_bottom_percent": {"Gd 5d": 62, "Gd 4f": 20, "Os 5d": 9, "Cl 3p": 2, "the rest": 7}, "shares_of_the_highest_filled_state_percent": {"Gd 5d": 84, "Gd 4f": 4, "Cl 3p": 2, "the rest": 11}, "shares_of_the_lowest_empty_state_percent": {"Gd 5d": 73, "Gd 4f": 9, "Os 5d": 8, "Cl 3p": 3, "the rest": 6}}, "ground_state": {"method": "r²SCAN+rVV10", "program": "our DFT code", "energy_above_hull_meV_per_atom": 0, "magnetic_order": "antiferromagnetic", "kind_of_order_is_decided_in_this_method": false}, "notes_on_the_results": {"notes": ["The remaining notes are on the crystal's structure and ground state.", "The magnetic order is undecided, since the lowest states are too close to rank with confidence.", "The gap depends on the order: in r²SCAN+rVV10 and on the same k-points, another state, with a net moment of 7.0 μB per formula unit, has a gap that is 0.17 eV narrower.", "At its size, the gap in r²SCAN+rVV10 is typically 20 to 40% too narrow, by our tests, and can be under half the real one."]}, "run_times": {"this_property": ["Our DFT code, r²SCAN+rVV10 single point with density of states (18 atoms, 80 k-points, 441-point k-mesh for the density of states, spin-polarised): 9.3 min on 16 vCPUs (Intel Xeon)."]}}